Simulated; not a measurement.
{"series": "Pairs of Sc on a site of Zr with a defect on a site of O in monoclinic ZrO2, at the charge +1", "what_changes": "the partner", "about": "These values are gathered from the members' own records, and the series may have further members that aren't given here. A pair of members is compared in the methods that have both. The methods disagree on it if two put it in opposite orders, each by more than any stated margin, and it's otherwise too close to tell if one is within that margin. Signs are counted likewise. A percentage is null where the mean size is within the margin. Agreement between methods doesn't show that they're right.", "quantities": [{"quantity": "the relaxation volume with the Fermi level tied to the conduction band's edge, in Å³", "methods_and_checks": ["Plane-wave PAW DFT, from supercells' stresses, with each method on its own lattice. Against measurements, and as a share of their mean size, HSE06 missed the volumes of 12 dopants in Si, Ge, GaAs and diamond by 20% on average, the pressure shifts of 16 levels in Si, Ge, GaAs and InP by 19%, and the traceless dipoles of 6 defects in Si and diamond by 26%, with every clear sign right. Most of those levels' shifts are largely the band's own. No other host was checked, and so no oxide or nitride."], "members": [{"member": "C on a site of O", "HSE06": 1.9, "DD-r²SCAN": 3.8, "r²SCAN": 3.7}, {"member": "F on a site of O", "HSE06": -0.1, "DD-r²SCAN": -0.3, "HSEsol": 0.1}, {"member": "N on a site of O", "HSE06": 0.8, "DD-r²SCAN": 2.2, "r²SCAN": 2.2}, {"member": "a vacancy of O", "HSE06": -1.8, "DD-r²SCAN": -1.3, "r²SCAN": -1.5}], "agreement": {"margin": 0.7, "all methods": {"on_each_member's_sign": {"agree": 3, "disagree": 0, "too_close_to_tell": 1}, "on_each_pair's_order": {"agree": 6, "disagree": 0}}, "DD-r²SCAN against HSE06": {"on_each_member's_sign": {"agree": 3, "disagree": 0, "too_close_to_tell": 1}, "on_each_pair's_order": {"agree": 6, "disagree": 0}, "mean_difference": 0.9, "mean_absolute_difference_as_percent_of_the_mean_size": 87.0, "mean_absolute_difference_in_changes_between_members_as_percent_of_their_mean_size": 60.0}, "r²SCAN against HSE06": {"on_each_member's_sign": {"agree": 3, "disagree": 0}, "on_each_pair's_order": {"agree": 3, "disagree": 0}, "mean_difference": 1.17, "mean_absolute_difference_as_percent_of_the_mean_size": 77.8, "mean_absolute_difference_in_changes_between_members_as_percent_of_their_mean_size": 40.5}}}]}